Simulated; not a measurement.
{"formula": "Al7Se10", "space_group": "R32", "property": "effective masses", "method": {"name": "r²SCAN+rVV10 without spin–orbit coupling or phonons, as the bare bands' conductivity masses, averaged over each edge's carriers at 300 K", "program": "The DFT code and BoltzTraP2 26.3.1", "known_error": "We have no test on bands as narrow as its holes', whose masses depend strongly on the functional, and whose real carriers often hop as small polarons, while in our tests the electrons' masses of 12 semiconductors were 8% off HSE06's."}, "notes": ["A carrier's mass is the harmonic mean over directions.", "The distance to the next band is the least at one k-point, among the states within 0.1 eV of the edge.", "Coordinates of k are in the reciprocal axes of the conventional cell.", "The remaining notes are on the crystal's structure and ground state.", "The gap in r²SCAN+rVV10 is typically 20 to 30% too narrow, by our tests."], "structure": {"cell": {"a": 13.341, "c": 16.745}, "sites": [["Al", "6c", 0, 0, 0.0766], ["Al", "18f", 0.006, 0.5901, 0.7491], ["Al", "18f", 0.0789, 0.8846, 0.2716], ["Se", "6c", 0, 0, 0.3268], ["Se", "9d", 0.4174, 0, 0], ["Se", "9e", 0.8207, 0, 0.5], ["Se", "18f", 0.0317, 0.5664, 0.3912], ["Se", "18f", 0.0607, 0.1913, 0.1322]], "relaxed_in": "r²SCAN+rVV10", "starting_structure": "a guess, made by putting other elements into another crystal's structure, and relaxing or resizing it with learned potentials"}, "values": {"electron_mass_mₑ": 0.8, "electron_masses_by_direction_mₑ": {"in the ab plane": 1.5, "along c": 0.41}, "electron_density_of_states_mass_mₑ": 1.5, "effective_density_of_conduction_states_at_300_K_per_cm3": 4.7e+19, "conduction_bottom_at": "near k = (0.05, 0, 0.76)", "distance_to_the_next_conduction_band_eV": 0.17, "hole_mass_mₑ": 5.2, "hole_masses_by_direction_mₑ": {"in the ab plane": 23, "along c": 2.0}, "hole_density_of_states_mass_mₑ": 10, "effective_density_of_valence_states_at_300_K_per_cm3": 7.9e+20, "valence_top_at": "near k = (0, 0.04, 0.95)", "distance_to_the_next_valence_band_eV": 0.02}, "ground_state": {"method": "r²SCAN+rVV10", "program": "dft", "energy_above_hull_meV_per_atom": 6, "magnetic_order": "none"}, "run_times": {"this_property": ["r²SCAN+rVV10 single point with band energies, 7 runs (34 atoms, 3×3×3 k-mesh): from 15 s (bands at 2 k-points) to 6.4 min (bands at 320 k-points) on 16 vCPUs (AMD EPYC), summing to 24 min.", "BoltzTraP2, band interpolation and Boltzmann transport (34 atoms, 5 bands, 567 irreducible k-points): 7 s on 4 vCPUs (AMD EPYC).", "Together these used 6.5 vCPU-hours."]}}